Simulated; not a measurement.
{"property": "nucleation of a metal on a surface: a small cluster, flat against heaped", "metal": "Ru", "atoms": 5, "substrate": "bare rutile TiO₂(110)", "series": ["Ru clusters on bare rutile TiO₂(110), by the number of atoms", "Clusters of 5 atoms on bare rutile TiO₂(110), by the metal", "Clusters of 5 Ru atoms, by the substrate"], "slab": "The slab was cut from the bulk crystal, with 3 trilayers, of which the lowest is held. Its back has split water, which stands in for the crystal below. Its cell has 126 atoms. Binding on this face swings with the number of layers. The slab's highest filled level lies in its lower half, about 0.3 eV inside the upper half's gap.", "method": "Plane-wave PAW DFT, with a dipole correction, a 2×2 k-mesh and 0.03 eV of Gaussian smearing, from which the energies are extrapolated to none. r²SCAN+rVV10 (cutoff 570 eV) chose the structures. PBEsol (510 eV) and rev-vdW-DF2 (510 eV) relaxed those again wherever they give a value, with no wider search. All are on r²SCAN+rVV10's lattice. In the DFT code each final energy had a search for lower electronic states with collinear spins, which doesn't try every magnetic order. There is no spin–orbit, zero-point or thermal term, and no vibrations were calculated. The free atom is in each method's lowest state, which needn't be the real atom's.", "search": "The learned potentials PET-MAD-S v1.6.0 and PET-OMat-S v1.0.0 (with D3) and a third one relaxed 510 random, grown and altered starts, and any that split or came within 4.3 Å of its periodic image was dropped. r²SCAN+rVV10 at 450 eV on a 1×1 k-mesh shifted off Γ began to relax 24 of their low structures, and went on with 6, of which 3 had the full settings. A potential also chose some of the relaxations' steps, but every structure here ends on DFT's own forces (at most 0.06 eV/Å, or 0.08 in the other relaxed methods). The lone adatom was relaxed from a structure that another search had found.", "definitions": "A cluster is heaped if an atom sits on top of others, or stands over 1.2 Å above one and clearly further from the slab, so an upright one counts. Any other is called flat, and can be tilted, puckered or even three-dimensional. Either may be a saddle. One under which a bond of the slab has parted counts apart, as reacted. Reactions, alloying and defects weren't searched for. But for their difference, the energies are of the lower of flat and heaped, and a positive binding is a gain.", "known_errors": "This method missed our own marks against measurements. In r²SCAN+rVV10, dimers' binding on metals had a median error of 47% (0.09 eV; always guessing the measured median gives 34%), too strong in 6 of 14, with the right sign in 10 of 11 changes over 0.1 eV. Lone atoms' binding, nearly all on metals, had a median error of 26% (0.53 eV; always guessing the measured median gives 15%), too strong in 21 of 26, with the right sign in 48 of 62 changes over 0.1 eV. Whether the flat cluster of six is the lower gave the observed wetting in 50 of 59 pairs, and wrongly said 'wets' in 9 and 'does not wet' in 0, while guessing that metals alone are wetted gets 50. No nitride, silica or passivated face was among these. A search of twice the effort from another seed, on 25 random pairs of this sort, ended over 0.1 eV lower for 8 of 129 structures and as much higher for 1 (by at most 1.2 eV, or 11% of that one's binding against free atoms). It found 6 forms that the first hadn't, and missed 3. With a denser mesh (and a metal one layer thicker) or a wider sheet, the binding per atom of 12 clusters of four against free atoms moved by at most 0.09 eV (2%). Heaped less flat moved by at most 0.11 eV (10% of its mean size), but for one case whose new search missed the lowest heap, by 2.0 eV.", "doubts": ["Some of these results are doubtful; see the notes after them."], "energies_eV": {"heaped less flat, for the whole cluster (positive if flat is lower)": {"r²SCAN+rVV10": -1.14, "PBEsol": -1.7, "rev-vdW-DF2": -1.55}, "binding per atom, against lone adatoms": {"r²SCAN+rVV10": 1.67, "PBEsol": 1.72, "rev-vdW-DF2": 1.67}, "binding of the last atom, against a lone adatom": {"r²SCAN+rVV10": 2.47, "PBEsol": 2.56, "rev-vdW-DF2": 2.55}, "energy per atom over the bulk metal": {"r²SCAN+rVV10": 2.42, "PBEsol": 2.52, "rev-vdW-DF2": 2.41}, "binding per atom, against free atoms": {"r²SCAN+rVV10": 4.25, "PBEsol": 5.24, "rev-vdW-DF2": 4.75}, "binding against two clusters, of 3 and 2 atoms": {"r²SCAN+rVV10": 2.6, "PBEsol": 3.22, "rev-vdW-DF2": 3.05}}, "agreement_on_the_sign": {"heaped less flat, for the whole cluster (positive if flat is lower)": "all 3 methods agree", "binding per atom, against lone adatoms": "all 3 methods agree"}, "structures_in_r²SCAN+rVV10": {"surface_cell_ang": [[10.97, 0.0], [3.31, 10.46]], "flat": {"shape": "planar", "raised_atoms": 0, "distances_between_neighbours_ang": [2.38, 2.45, 2.47, 2.51, 2.52, 2.53, 2.72], "each_atom's_nearest_in_the_slab_ang": ["O 2.08", "O 2.07", "O 2.15", "O 2.16, O 2.42", "O 2.13"], "heights_over_the_clean_slab's_highest_atom_but_H_ang": [1.07, 1.08, 0.88, 0.9, 0.72], "largest_move_of_a_slab_atom_but_H_ang": 0.46, "bader_charge_e": 1.2, "atoms'_Hirshfeld_moments_muB": [1.3, -2.3, 1.8, 2.2, -1.3], "moment_of_the_cell_muB": 2.0, "highest_filled_and_lowest_empty_level_on_the_mesh_from_the_vacuum_eV": [-5.11, -4.49], "binding_within_the_cluster_lifted_off_and_frozen_eV": 12.41, "binding_of_that_frozen_cluster_to_the_slab_eV": 7.69, "distance_to_its_periodic_image_ang": 6.6, "atoms_from_its_middle_ang": ["Ru 0.51 -0.67 0.14", "Ru -1.48 -2.20 0.15", "Ru 0.33 1.85 -0.06", "Ru 2.47 0.81 -0.03", "Ru -1.83 0.20 -0.21"], "nearest_slab_atoms_ang": ["O -0.67 -3.76 -0.94", "O 1.66 -2.00 -0.96", "O -2.05 0.62 -2.29", "O 0.41 2.38 -2.14", "O 4.11 -0.30 -0.90", "O 1.93 0.33 -2.33", "Ti -2.43 -1.37 -2.11", "Ti -0.08 0.40 -2.17", "O -1.90 2.96 -0.94", "O -4.25 1.23 -0.91", "Ti 2.32 2.24 -2.34", "O -0.53 -1.49 -2.49", "O -3.03 -3.25 -2.12", "O 4.27 2.12 -2.04", "O 0.38 4.76 -0.93", "Ti 3.05 -1.30 -2.14", "Ti -3.19 2.23 -2.09", "Ti -0.87 4.01 -2.08", "Ti 0.61 -3.04 -2.21"]}, "heaped": {"shape": "three-dimensional", "raised_atoms": 1, "distances_between_neighbours_ang": [2.25, 2.39, 2.44, 2.47, 2.53, 2.53, 2.54, 2.56], "each_atom's_nearest_in_the_slab_ang": ["O 2.04", "O 2.23, O 2.25, Ti 2.38", "Ti 4.00", "O 2.10", "O 2.10, O 2.12"], "heights_over_the_clean_slab's_highest_atom_but_H_ang": [1.09, 0.87, 2.65, 1.1, 0.59], "largest_move_of_a_slab_atom_but_H_ang": 0.53, "bader_charge_e": 1.15, "atoms'_Hirshfeld_moments_muB": [1.0, 0.4, 1.7, 0.9, 0.1], "moment_of_the_cell_muB": 4.0, "highest_filled_and_lowest_empty_level_on_the_mesh_from_the_vacuum_eV": [-4.27, -4.11], "binding_within_the_cluster_lifted_off_and_frozen_eV": 13.98, "binding_of_that_frozen_cluster_to_the_slab_eV": 7.26, "distance_to_its_periodic_image_ang": 7.5, "atoms_from_its_middle_ang": ["Ru 0.04 -1.71 -0.17", "Ru -1.76 0.10 -0.39", "Ru -0.18 0.27 1.39", "Ru 1.77 -0.26 -0.16", "Ru 0.14 1.60 -0.67"], "nearest_slab_atoms_ang": ["O 0.89 -3.21 -1.26", "O -0.43 1.34 -2.67", "O 3.22 -1.32 -1.24", "O -0.40 3.57 -1.25", "O -2.78 1.88 -1.26", "O -2.90 -0.57 -2.21", "Ti -0.83 -0.69 -2.44", "Ti 1.56 1.02 -2.53", "O 1.05 -0.82 -2.90", "O -1.44 -2.58 -2.50", "Ti -1.71 2.86 -2.52", "O 1.98 3.01 -2.41", "Ti 2.13 -2.35 -2.47", "O 3.50 1.04 -2.46", "Ti -4.11 1.13 -2.36", "Ti -0.26 -4.21 -2.43"]}}, "lone_adatom": {"binding_against_the_free_atom_eV": {"r²SCAN+rVV10": 2.57, "PBEsol": 3.53, "rev-vdW-DF2": 3.08}, "in_r²SCAN+rVV10": {"each_atom's_nearest_in_the_slab_ang": ["O 1.98, O 2.01, Ti 2.18"], "heights_over_the_clean_slab's_highest_atom_but_H_ang": [0.38], "largest_move_of_a_slab_atom_but_H_ang": 0.37, "bader_charge_e": 0.52, "atoms'_Hirshfeld_moments_muB": [0.0], "moment_of_the_cell_muB": 0.0, "highest_filled_and_lowest_empty_level_on_the_mesh_from_the_vacuum_eV": [-5.77, -4.65]}}, "free_atom's_unpaired_electrons": {"r²SCAN+rVV10": 4.0, "PBEsol": 4.0, "rev-vdW-DF2": 4.0, "HSE06+D3(BJ)": 4.0}, "bulk_metal_cohesive_energy_eV": {"r²SCAN+rVV10": 6.67, "PBEsol": 7.77, "rev-vdW-DF2": 7.16}, "clean_slab_in_r²SCAN+rVV10": {"band_edges_from_the_vacuum_on_a_2x2_mesh_through_Gamma_eV": [-7.53, -5.3]}, "other_runs": "Those of the lone adatom, the clean slab and the other references are in this pair's record of two atoms, and each smaller cluster's in its own.", "notes_on_the_results": {"doubts": ["The lone adatom is only metastable. A separate search found one that stretches or opens a bond of the surface, and is more strongly bound by 0.32 eV in r²SCAN+rVV10 (11% of its binding)."]}, "run_times": ["relaxations with a learned potential, and not DFT, 5 runs (131 atoms): 2 to 35 s each on one shared H100.", "search for a cluster's structures on the learned potential PET-MAD-S v1.6.0 (131 atoms): 1,469 s on 8 vCPUs (AMD EPYC).", "search for a cluster's structures on the learned potential PET-OMat-S v1.0.0 (131 atoms): 1,717 s on 8 vCPUs (AMD EPYC).", "r²SCAN+rVV10 points of a first look at a cluster, in the DFT code, 11 runs (131 atoms): 389 to 1,491 s each on 8 vCPUs (AMD EPYC, Intel Xeon).", "r²SCAN+rVV10 points of a first look at a cluster (first steps chosen on PET-MAD-S v1.6.0, corrected to them), in the DFT code, 4 runs (131 atoms): 402 to 1,354 s each on 8 vCPUs (AMD EPYC, Intel Xeon).", "r²SCAN+rVV10 points of a first look at a cluster (first steps chosen on PET-OMat-S v1.0.0, corrected to them), in the DFT code, 9 runs (131 atoms): 409 to 1,939 s each on 8 vCPUs (AMD EPYC, Intel Xeon).", "r²SCAN+rVV10 points that relax a cluster (first steps chosen on PET-OMat-S v1.0.0, corrected to them), in the DFT code, 2 runs (131 atoms): 328 to 392 s each on 8 vCPUs (AMD EPYC, Intel Xeon).", "r²SCAN+rVV10 points that relax a cluster (first steps chosen on PET-MAD-S v1.6.0, corrected to them), in the DFT code, 3 runs (131 atoms): 667 to 1,343 s each on 8 vCPUs (Intel Xeon).", "r²SCAN+rVV10 points that relax a cluster, in the DFT code (131 atoms): 417 s on 8 vCPUs (AMD EPYC).", "r²SCAN+rVV10 points that relax a cluster, with the search for lower states (first steps chosen on PET-OMat-S v1.0.0, corrected to them), in the DFT code, 2 runs (131 atoms): 1,283 to 3,082 s each on 16 vCPUs (AMD EPYC, Intel Xeon).", "r²SCAN+rVV10 points that relax a cluster, with the search for lower states, in the DFT code (131 atoms): 2,230 s on 16 vCPUs (AMD EPYC).", "PBEsol points that relax a cluster, with the search for lower states (first steps chosen on PET-OMat-S v1.0.0, corrected to them), in the DFT code, 2 runs (131 atoms): 431 to 561 s each on 16 vCPUs (AMD EPYC).", "rev-vdW-DF2 points that relax a cluster, with the search for lower states (first steps chosen on PET-OMat-S v1.0.0, corrected to them), in the DFT code, 2 runs (131 atoms): 423 to 755 s each on 16 vCPUs (AMD EPYC).", "r²SCAN+rVV10 single points of a cluster lifted off its slab, with the search for lower states, in the DFT code, 2 runs (5 atoms): 472 to 473 s each on 8 vCPUs (AMD EPYC)."]}